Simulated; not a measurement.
{"series": "Paramagnetic pairs with N on a site of O in rock-salt MgO, at the charge -1", "what_changes": "its partner (a small v is a vacancy)", "about": "These values are gathered from the members' own records, and the series may have further members that aren't given here. A pair of members is compared in the methods that have both. The methods disagree on it if two put it in opposite orders, each by more than any stated margin, and it's otherwise too close to tell if one is within that margin. Signs are counted likewise. A percentage is null where the mean size is within the margin. Agreement between methods doesn't show that they're right.", "quantities": [{"quantity": "the principal hyperfine coupling of ²⁵Mg, for the shell and along the axis where it's largest in HSE06, in MHz", "methods_and_checks": ["These are calculated by DFT in VASP, in HSE06, a dielectric-dependent PBE0, r²SCAN and PBEsol, all at HSE06's static structure, with no spin–orbit coupling. Even in the hybrids, a small isotropic part can be off by tens of per cent or more for that reason, as each record's tests on radicals show. Each cell has one k-point. For the same spin density a coupling goes as 1/S. Against measured couplings, HSE06's median error in size was 7% for nuclei other than transition-metal guests' own, which passed our check, and 39% for those, which missed it: d³ and d⁵ ions were too small, and the d⁷ and d⁸ ions of Co, Ni and Cu too large."], "members": [{"member": "B_Mg, S = 1/2", "note": "never the lowest charge", "HSE06": -6.11, "DD-PBE0": -5.45, "r²SCAN": -6.08, "PBEsol": -9.24}, {"member": "Ga_Mg, S = 1/2", "note": "never the lowest charge", "HSE06": -10.5, "DD-PBE0": -9.78, "r²SCAN": -10.8, "PBEsol": -12.3}, {"member": "H_i, S = 1/2", "note": "never the lowest charge", "HSE06": 3.24, "DD-PBE0": 3.54, "r²SCAN": 2.82, "PBEsol": 1.38}, {"member": "Li_Mg, S = 1/2", "HSE06": -16.1, "DD-PBE0": -16.8, "r²SCAN": -14.9, "PBEsol": -13.5}, {"member": "N_O, S = 1/2", "HSE06": 11.2, "DD-PBE0": 12.8, "r²SCAN": 8.46, "PBEsol": 6.72}, {"member": "Na_Mg, S = 1/2", "HSE06": -18.2, "DD-PBE0": -19.0, "r²SCAN": -16.6, "PBEsol": -15.2}, {"member": "Ti_Mg, S = 1", "note": "the PAW file's error in its metal's a is large", "HSE06": -0.74, "DD-PBE0": -0.64, "r²SCAN": -0.75}, {"member": "v_Mg, S = 1", "HSE06": -2.29, "DD-PBE0": -2.44, "r²SCAN": -2.29, "PBEsol": -2.53}], "agreement": {"margin": 1.0, "all methods": {"on_each_member's_sign": {"agree": 7, "disagree": 0, "too_close_to_tell": 1}, "on_each_pair's_order": {"agree": 28, "disagree": 0}}, "DD-PBE0 against HSE06": {"on_each_member's_sign": {"agree": 7, "disagree": 0, "too_close_to_tell": 1}, "on_each_pair's_order": {"agree": 28, "disagree": 0}, "mean_difference": 0.216, "mean_absolute_difference_as_percent_of_the_mean_size": 7.4, "mean_absolute_difference_in_changes_between_members_as_percent_of_their_mean_size": 7.9}, "r²SCAN against HSE06": {"on_each_member's_sign": {"agree": 7, "disagree": 0, "too_close_to_tell": 1}, "on_each_pair's_order": {"agree": 28, "disagree": 0}, "mean_difference": -0.08, "mean_absolute_difference_as_percent_of_the_mean_size": 9.2, "mean_absolute_difference_in_changes_between_members_as_percent_of_their_mean_size": 11.8}, "PBEsol against HSE06": {"on_each_member's_sign": {"agree": 7, "disagree": 0}, "on_each_pair's_order": {"agree": 21, "disagree": 0}, "mean_difference": -0.844, "mean_absolute_difference_as_percent_of_the_mean_size": 25.3, "mean_absolute_difference_in_changes_between_members_as_percent_of_their_mean_size": 26.3}}}, {"quantity": "the principal hyperfine coupling of ¹⁷O, for the shell and along the axis where it's largest in HSE06, in MHz", "methods_and_checks": ["These are calculated by DFT in VASP, in HSE06, a dielectric-dependent PBE0, r²SCAN and PBEsol, all at HSE06's static structure, with no spin–orbit coupling. Even in the hybrids, a small isotropic part can be off by tens of per cent or more for that reason, as each record's tests on radicals show. Each cell has one k-point. For the same spin density a coupling goes as 1/S. Against measured couplings, HSE06's median error in size was 7% for nuclei other than transition-metal guests' own, which passed our check, and 39% for those, which missed it: d³ and d⁵ ions were too small, and the d⁷ and d⁸ ions of Co, Ni and Cu too large."], "members": [{"member": "B_Mg, S = 1/2", "note": "never the lowest charge", "HSE06": -111.0, "DD-PBE0": -109.0, "r²SCAN": -116.0, "PBEsol": -118.0}, {"member": "Ga_Mg, S = 1/2", "note": "never the lowest charge", "HSE06": -184.0, "DD-PBE0": -191.0, "r²SCAN": -184.0, "PBEsol": -154.0}, {"member": "H_i, S = 1/2", "note": "never the lowest charge", "HSE06": -134.0, "DD-PBE0": -136.0, "r²SCAN": -139.0, "PBEsol": -127.0}, {"member": "Li_Mg, S = 1/2", "HSE06": -10.7, "DD-PBE0": -10.5, "r²SCAN": -12.1, "PBEsol": -11.2}, {"member": "N_O, S = 1/2", "HSE06": -13.4, "DD-PBE0": -13.2, "r²SCAN": -15.9, "PBEsol": -14.3}, {"member": "Na_Mg, S = 1/2", "HSE06": -11.0, "DD-PBE0": -10.8, "r²SCAN": -12.5, "PBEsol": -11.7}, {"member": "Ti_Mg, S = 1", "note": "the PAW file's error in its metal's a is large", "HSE06": 3.51, "DD-PBE0": 3.18, "r²SCAN": 0.22}, {"member": "v_Mg, S = 1", "HSE06": -12.5, "DD-PBE0": -12.3, "r²SCAN": -14.5, "PBEsol": -12.3}], "agreement": {"margin": 1.0, "all methods": {"on_each_member's_sign": {"agree": 7, "disagree": 0, "too_close_to_tell": 1}, "on_each_pair's_order": {"agree": 25, "disagree": 0, "too_close_to_tell": 3}}, "DD-PBE0 against HSE06": {"on_each_member's_sign": {"agree": 8, "disagree": 0}, "on_each_pair's_order": {"agree": 26, "disagree": 0, "too_close_to_tell": 2}, "mean_difference": -0.816, "mean_absolute_difference_as_percent_of_the_mean_size": 2.5, "mean_absolute_difference_in_changes_between_members_as_percent_of_their_mean_size": 3.4}, "r²SCAN against HSE06": {"on_each_member's_sign": {"agree": 7, "disagree": 0, "too_close_to_tell": 1}, "on_each_pair's_order": {"agree": 26, "disagree": 0, "too_close_to_tell": 2}, "mean_difference": -2.59, "mean_absolute_difference_as_percent_of_the_mean_size": 4.3, "mean_absolute_difference_in_changes_between_members_as_percent_of_their_mean_size": 2.6}, "PBEsol against HSE06": {"on_each_member's_sign": {"agree": 7, "disagree": 0}, "on_each_pair's_order": {"agree": 18, "disagree": 0, "too_close_to_tell": 3}, "mean_difference": 4.01, "mean_absolute_difference_as_percent_of_the_mean_size": 9.7, "mean_absolute_difference_in_changes_between_members_as_percent_of_their_mean_size": 14.8}}}]}